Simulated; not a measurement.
{"material": "amorphous Si₆₈Y₁₉La₁₃ oxynitride with 29% N", "family": "silicate, aluminate and oxynitride glasses", "design": {"Al": 0, "Mg": 0, "Sr": 0, "La": 13, "Y": 19, "Sc": 0, "Ta": 0, "Ti": 0, "nitrogen": 29}, "nominal_atomic_percent": {"Si": 26.08, "Y": 7.29, "La": 4.99, "O": 43.77, "N": 17.88}, "method": "One small cell of this glass, which a learned potential quenched from the melt. r²SCAN in the DFT code relaxed the atoms without spin, in a cell whose volume the potential had set, and HSE06 was run on the result. A gap lies between a cell's highest filled and lowest empty levels at Γ, so tail and defect states count. The formation energy is from the elements' crystals and O₂ and N₂ molecules, with no correction. The quench is many orders of magnitude faster than any real melt's, and the glass has no hydrogen or pores, so a deposited film may be denser or lighter. This composition may crystallise, unmix or lose nitrogen when it is really melted.", "check_against_measurements": "None of these values has been checked against measurements.", "atoms_in_the_cell": {"La": 4, "N": 14, "O": 36, "Si": 21, "Y": 6}, "shows_crystalline_order": false, "formation_energy_ev_per_atom": -2.616, "r2scan_gap_ev": 3.494, "hse06_gap_ev": 4.453, "relaxation": {"converged": true, "steps": 7, "energy_change_ev": -0.123, "largest_force_left_ev_per_angstrom": 0.05}, "structure_from_the_learned_potential": {"cubic_cell_side_angstrom": 10.293, "positions_angstrom": {"La": [[9.429, 1.791, 2.786], [9.861, 8.222, 3.951], [5.401, 2.351, 8.929], [6.724, 9.953, 6.079]], "N": [[0.03, 8.626, 8.378], [1.588, 2.923, 5.831], [3.242, 4.674, 2.237], [5.49, 5.648, 3.6], [2.79, 8.95, 8.843], [2.866, 0.456, 6.332], [3.945, 4.416, 9.806], [1.651, 8.242, 5.241], [2.577, 5.487, 4.833], [5.297, 6.582, 8.597], [6.653, 4.271, 9.927], [0.855, 0.457, 4.401], [9.195, 1.761, 5.84], [0.019, 1.216, 0.462]], "O": [[4.598, 2.291, 1.144], [6.643, 3.309, 4.529], [3.913, 2.98, 7.106], [0.12, 5.231, 5.678], [3.59, 7.287, 2.931], [1.405, 6.968, 10.088], [4.097, 9.386, 1.217], [6.386, 7.802, 6.3], [1.854, 6.594, 7.492], [8.915, 2.022, 8.667], [2.149, 2.795, 0.975], [6.874, 1.836, 7.192], [3.103, 1.294, 8.931], [6.161, 10.284, 3.4], [8.463, 4.067, 7.117], [7.939, 5.579, 4.95], [5.708, 5.199, 6.273], [1.723, 8.879, 1.811], [0.546, 3.806, 3.458], [0.778, 3.588, 9.138], [8.888, 8.838, 5.916], [3.921, 2.212, 4.499], [3.993, 7.223, 6.245], [0.63, 6.599, 2.322], [9.272, 3.73, 0.59], [7.752, 9.036, 8.22], [7.659, 5.321, 1.95], [8.585, 9.914, 2.883], [8.858, 6.598, 7.29], [9.619, 8.337, 0.951], [3.299, 9.784, 3.727], [7.029, 7.791, 2.732], [5.558, 6.515, 0.88], [6.924, 9.601, 0.763], [5.027, 10.141, 8.042], [7.387, 2.629, 1.815]], "Si": [[2.46, 6.933, 5.894], [0.753, 7.688, 1.129], [1.237, 4.354, 4.83], [8.989, 8.228, 7.438], [2.195, 9.823, 4.97], [8.887, 5.359, 6.265], [3.2, 2.16, 5.901], [6.428, 4.86, 4.843], [3.289, 8.777, 2.462], [0.497, 1.574, 5.584], [5.406, 6.695, 6.913], [3.727, 5.712, 3.428], [3.356, 10.267, 7.952], [5.394, 5.42, 9.822], [8.373, 2.445, 7.124], [7.628, 3.997, 0.951], [9.983, 2.579, 9.802], [6.409, 6.331, 2.301], [7.095, 9.417, 2.382], [1.506, 7.877, 8.609], [3.598, 3.596, 1.011]], "Y": [[5.247, 8.574, 9.727], [5.54, 2.081, 3.147], [1.023, 4.662, 1.464], [2.442, 4.332, 8.07], [2.278, 0.653, 0.503], [8.953, 9.842, 9.897]]}}, "structure_relaxed_by_dft": {"cubic_cell_side_angstrom": 10.293, "positions_angstrom": {"La": [[9.448, 1.795, 2.738], [9.877, 8.255, 3.972], [5.388, 2.337, 8.929], [6.692, 9.919, 6.074]], "N": [[0.031, 8.631, 8.346], [1.59, 2.919, 5.811], [3.231, 4.674, 2.243], [5.489, 5.64, 3.586], [2.811, 8.916, 8.796], [2.878, 0.475, 6.331], [3.93, 4.422, 9.826], [1.663, 8.269, 5.263], [2.555, 5.509, 4.824], [5.298, 6.574, 8.584], [6.619, 4.247, 9.955], [0.865, 0.461, 4.393], [9.215, 1.703, 5.925], [0.036, 1.221, 0.484]], "O": [[4.581, 2.286, 1.144], [6.652, 3.31, 4.518], [3.886, 3.005, 7.127], [0.1, 5.21, 5.68], [3.568, 7.281, 2.936], [1.412, 6.981, 10.082], [4.123, 9.367, 1.213], [6.376, 7.773, 6.284], [1.845, 6.578, 7.476], [8.914, 2.014, 8.71], [2.141, 2.812, 0.967], [6.881, 1.818, 7.217], [3.107, 1.26, 8.949], [6.172, 10.274, 3.409], [8.442, 4.05, 7.126], [7.926, 5.579, 4.979], [5.684, 5.178, 6.262], [1.741, 8.899, 1.789], [0.543, 3.822, 3.453], [0.776, 3.583, 9.133], [8.863, 8.818, 5.913], [3.944, 2.232, 4.513], [3.989, 7.225, 6.242], [0.654, 6.623, 2.319], [9.281, 3.735, 0.6], [7.735, 8.991, 8.239], [7.652, 5.329, 1.948], [8.59, 9.927, 2.853], [8.857, 6.584, 7.303], [9.649, 8.36, 0.942], [3.307, 9.794, 3.71], [7.006, 7.806, 2.69], [5.545, 6.505, 0.869], [6.929, 9.644, 0.752], [5.024, 10.144, 8.027], [7.396, 2.637, 1.827]], "Si": [[2.455, 6.942, 5.895], [0.773, 7.704, 1.125], [1.229, 4.358, 4.835], [8.969, 8.213, 7.437], [2.216, 9.84, 4.968], [8.876, 5.347, 6.284], [3.209, 2.183, 5.904], [6.425, 4.853, 4.839], [3.298, 8.769, 2.455], [0.492, 1.588, 5.567], [5.394, 6.674, 6.897], [3.726, 5.714, 3.433], [3.357, 10.259, 7.947], [5.387, 5.418, 9.815], [8.37, 2.433, 7.169], [7.632, 4.004, 0.953], [9.995, 2.587, 9.82], [6.399, 6.336, 2.287], [7.095, 9.432, 2.365], [1.502, 7.869, 8.596], [3.589, 3.588, 1.021]], "Y": [[5.268, 8.568, 9.683], [5.545, 2.069, 3.133], [1.033, 4.686, 1.484], [2.445, 4.368, 8.104], [2.319, 0.681, 0.538], [8.969, 9.842, 9.878]]}}, "run_times": ["a learned potential's quench at 7 K/ps in LAMMPS, 4 melts to a run, 4 runs (399 to 401 atoms): 3,395 to 3,739 s each on 4 vCPUs (AMD EPYC).", "a learned potential's quench of 6 small cells in LAMMPS (78 atoms): 186 s on 4 vCPUs (AMD EPYC).", "r²SCAN relaxation, 6 runs (78 to 81 atoms): 37 to 73 s each on 16 vCPUs (Intel Xeon).", "r²SCAN single point, 6 runs (78 to 81 atoms): 7 to 15 s each on 16 vCPUs (Intel Xeon).", "HSE06 single point, 6 runs (78 to 81 atoms): 17 to 47 s each on 16 vCPUs (Intel Xeon)."]}